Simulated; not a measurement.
{"material": "R3c BaB₂O₄(11-20) on Fm-3m SrCl₂(111)", "family": "junctions of semiconductors and insulators", "design": {"substrate": "SrCl2", "film": "BaB2O4", "fit": 1}, "method": "One abrupt interface between two stoichiometric slabs in vacuum, at 0 K, with the film strained to the substrate. Indices are on the axes of each space group's standard setting. Each crystal was relaxed beforehand in r²SCAN+rVV10 in VASP. The learned potential PET-MAD ranked its faces and endings, and with D3 chose the arrangement, and but for magnetic metals and some other magnets set the film's thinning and inner displacements and each slab's far face, which DFT holds as they are. r²SCAN+rVV10 in our DFT code (PAW, 480 eV, dipole correction) relaxed up to 6 Å on each side of the interface, and the same atoms of each slab alone, for up to three pairs of endings. The values are those of the pair with the highest work of separation less the cost of its two cuts, which is the potential's less what the bare slabs gain in DFT. Band edges are those of the unstrained bulk crystals in HSE06, plus any spin–orbit shift from r²SCAN in VASP, lined up by the atoms' potentials in each slab's middle, and followed to the interface along any field there.", "check_against_measurements": {"summary": "The valence offsets were compared with published measurements on 103 pairs, whatever face was measured, and the conduction offsets on 40, many of them derived from measured gaps. They were 0.91 and 0.93 eV off (root mean square). Half of the valence offsets were within 0.38 eV, but 19 missed by over 1 eV, and the worst by 3.9 eV. Sorted afterwards, those with a face that is said to be made neutral by a partly filled plane, or with a warning of a field, did no better than predicting no change, and those with a gap of over 6 eV were about 1.2 eV off. The work and the dipole are unchecked. About a fifth of the library was added after this comparison: most of its magnets, ordered alloys and semimetals, every crystal of over 24 atoms, and those with Pr, Nd or a noble gas.", "properties": {"valence offset": {"bar": "missed, with a mean error in a change of 0.92 eV, against a bar of 0.35 and 1.76 for predicting no change", "least_change_taken_as_resolved": "0.95 eV"}, "conduction offset": {"bar": "missed, with a mean error in a change of 0.70 eV, against a bar of 0.35 and 1.42 for predicting no change", "least_change_taken_as_resolved": "0.95 eV"}}}, "known_limit": "Our DFT code often warns that a k-mesh, which is shifted off Γ, lacks the crystal's symmetry. For 107 bulk crystals with that warning, the HSE06 gaps were within 0.1 eV of VASP's. Its effect on the slabs is untested.", "warnings": ["Only those faces of BaB₂O₄ that have small cells were tried, so it may have one of lower energy.", "Nothing tests how far the two crystals would react in time, or whether this interface could be grown. Other faces, endings or oxygen contents can give very different values."], "caution": "Some of these results are doubtful; see the notes after them.", "substrate": {"formula": "SrCl2", "space_group": "Fm-3m", "lattice_lengths_A": [6.962, 6.962, 6.962], "face": "(111)", "cells_in_the_ending": 1, "outer_planes_before_relaxing": "Cl, Sr at 1.0 Å, Cl at 2.0 Å", "on_the_relaxed_bare_face": "each element's outermost atom lies at a depth of 0.0 Å for Cl and 1.1 Å for Sr", "hse06_gap_eV": 6.65, "r2scan_rvv10_gap_without_spin_orbit_coupling_eV": 5.85, "spin_orbit_coupling_included": true, "bare_ionisation_energy_eV": 7.99, "bare_electron_affinity_eV": 1.35}, "film": {"formula": "BaB2O4", "space_group": "R3c", "lattice_lengths_A": [12.534, 12.534, 12.445], "face": "(11-20)", "cells_in_the_ending": 1, "outer_planes_before_relaxing": "O₂, Ba₂O at 0.5 Å, BaO at 0.9 Å, B₂O₂ at 1.3 Å", "on_the_relaxed_bare_face": "each element's outermost atom lies at a depth of 0.0 Å for O, 0.5 Å for Ba and 1.2 Å for B", "note": "The lattice lengths are the unstrained crystal's, and the bare levels the strained film's.", "hse06_gap_eV": 6.72, "r2scan_rvv10_gap_without_spin_orbit_coupling_eV": 5.47, "spin_orbit_coupling_included": true, "bare_ionisation_energy_eV": 6.71, "bare_electron_affinity_eV": -0.02}, "fit": "2 cells of BaB₂O₄(11-20) on 9 of SrCl₂(111), with [1-10-1] along [1-21], in 188.9 Å² and 387 atoms; the film is strained by +2.8% and +2.1% in the plane and −1.3% along its normal", "values": {"valence_offset_eV": -0.4, "conduction_offset_eV": -0.32, "work_of_separation_J_per_m2": 0.6, "shortest_distance_across_A": 2.42, "interface_dipole_eV": -1.69, "alignment": "staggered (type II), with the lower conduction edge in BaB₂O₄ and the higher valence edge in SrCl₂"}, "standard_errors": {}, "definitions": {"valence_offset_eV": "The film's valence edge less the substrate's.", "conduction_offset_eV": "The film's conduction edge less the substrate's.", "work_of_separation_J_per_m2": "The energy to part the interface into two relaxed slabs, with the film still strained.", "shortest_distance_across_A": "The shortest distance between an atom of the substrate and one of the film.", "interface_dipole_eV": "How far joining raises the film's levels against the substrate's, from where a common vacuum level puts them."}, "search": ["the learned potential PET-MAD, with D3's dispersion, relaxed 32 placings, and has a work of separation of 0.62 J/m² for this one", "SrCl₂ ends, before relaxing and in one cell of its face, in Cl, Sr at 1.0 Å, Cl at 2.0 Å", "BaB₂O₄ ends, before relaxing and in one cell of its face, in O₂, Ba₂O at 0.5 Å, BaO at 0.9 Å, B₂O₂ at 1.3 Å"], "other_endings": [], "bonding": "shortest distance across 2.42 Å (O–Sr, the film's atom first); contacts within 1.17 times their covalent radii and 0.7 Å of both atoms' shortest: O–Sr 4.8 per nm² at 2.42–2.80 Å, Ba–Cl 7.4 per nm² at 2.95–3.67 Å", "structure": {"cell_A": [[0.0, 8.527, 0.0], [-22.153, -4.263, 0.0], [0.0, 0.0, 51.2]], "symbols": "Cl Sr Cl Cl Sr Cl Cl Sr Cl Cl Sr Cl Cl Sr Cl Cl Sr Cl Cl Sr Cl Cl Sr Cl Cl Sr Cl Cl Sr Cl Cl Sr Cl Cl Sr Cl Cl Sr Cl Cl Sr Cl Cl Sr Cl Cl Sr Cl Cl Sr Cl Cl Sr Cl Cl Sr Cl Cl Sr Cl Cl Sr Cl Cl Sr Cl Cl Sr Cl Cl Sr Cl Cl Sr Cl Cl Sr Cl Cl Sr Cl Cl Sr Cl Cl Sr Cl Cl Sr Cl Cl Sr Cl Cl Sr Cl Cl Sr Cl Cl Sr Cl Cl Sr Cl Cl Sr Cl Cl Sr Cl Cl Sr Cl Cl Sr Cl Cl Sr Cl Cl Sr Cl Cl Sr Cl Cl Sr Cl Cl Sr Cl Cl Sr Cl O O Ba Ba O O Ba B B O O B O O B O B O O B O O B O O B O B O O B O O B B Ba O O Ba Ba O O O O Ba Ba O O Ba B B O O B O O B O B O O B O O B O O B O B O O B O O B B Ba O O Ba Ba O O O O Ba Ba O O Ba B B O O B O O B O B O O B O O B O O B O B O O B O O B B Ba O O Ba Ba O O O O Ba Ba O O Ba B B O O B O O B O B O O B O O B O O B O B O O B O O B B Ba O O Ba Ba O O O O Ba Ba O O Ba B B O O B O O B O B O O B O O B O O B O B O O B O O B B Ba O O Ba Ba O O O O Ba Ba O O Ba B B O O B O O B O B O O B O O B O O B O B O O B O O B B Ba O O Ba Ba O O", "substrate_atoms": 135, "positions_from_the_learned_potential_A": [[-17.23, 1.42, 6.59], [-19.69, 2.84, 7.7], [-19.69, 0.0, 8.7], [-19.69, 2.84, 10.69], [-19.69, 0.0, 11.69], [-17.23, 1.42, 12.7], [-19.69, 0.0, 14.71], [-17.23, 1.42, 15.71], [-19.69, 2.84, 16.72], [-17.23, 1.42, 18.73], [-19.69, 2.84, 19.73], [-19.66, -0.04, 20.67], [-19.83, 3.1, 22.6], [-20.05, -0.58, 25.23], [-18.21, 1.8, 25.36], [-12.31, 1.42, 6.59], [-14.77, 2.84, 7.7], [-14.77, 0.0, 8.7], [-14.77, 2.84, 10.69], [-14.77, 0.0, 11.69], [-12.31, 1.42, 12.7], [-14.77, 0.0, 14.71], [-12.31, 1.42, 15.71], [-14.77, 2.84, 16.72], [-12.31, 1.42, 18.73], [-14.77, 2.84, 19.73], [-14.73, -0.13, 20.73], [-15.17, 2.48, 23.0], [-14.71, -0.34, 23.59], [-14.26, 0.72, 26.13], [-14.77, -2.84, 6.59], [-17.23, -1.42, 7.7], [-17.23, 4.26, 8.7], [-17.23, -1.42, 10.69], [-17.23, 4.26, 11.69], [-14.77, 5.68, 12.7], [-17.23, 4.26, 14.71], [-14.77, 5.68, 15.71], [-17.23, -1.42, 16.72], [-14.77, 5.68, 18.73], [-17.23, -1.42, 19.73], [-17.13, 4.37, 20.82], [-17.5, -1.33, 23.35], [-17.4, 4.27, 23.81], [-14.58, 5.51, 24.59], [-7.38, 1.42, 6.59], [-9.85, 2.84, 7.7], [-9.85, 0.0, 8.7], [-9.85, 2.84, 10.69], [-9.85, 0.0, 11.69], [-7.38, 1.42, 12.7], [-9.85, 0.0, 14.71], [-7.38, 1.42, 15.71], [-9.85, 2.84, 16.72], [-7.38, 1.42, 18.73], [-9.85, 2.84, 19.73], [-9.83, 0.01, 20.72], [-9.66, 3.47, 24.39], [-9.66, 0.69, 25.64], [-6.85, 1.41, 24.91], [-9.84, 5.69, 6.59], [-12.31, -1.42, 7.7], [-12.31, 4.26, 8.7], [-12.31, -1.42, 10.69], [-12.31, 4.26, 11.69], [-9.85, 5.68, 12.7], [-12.31, 4.26, 14.71], [-9.85, 5.68, 15.71], [-12.31, -1.42, 16.72], [-9.85, 5.68, 18.73], [-12.31, -1.42, 19.73], [-12.3, 4.32, 20.89], [-11.97, 0.76, 23.52], [-12.83, 3.12, 25.1], [-10.87, -1.96, 25.67], [-2.46, 1.42, 6.59], [-4.93, 2.84, 7.7], [-4.92, 0.0, 8.7], [-4.92, 2.84, 10.69], [-4.92, 0.0, 11.69], [-2.46, 1.42, 12.7], [-4.92, 0.0, 14.71], [-2.46, 1.42, 15.71], [-4.92, 2.84, 16.72], [-2.46, 1.42, 18.73], [-4.92, 2.84, 19.73], [-4.92, -0.03, 20.66], [-4.67, 2.77, 22.6], [-4.74, 0.04, 23.56], [-2.56, 1.5, 25.13], [-4.92, 5.69, 6.59], [-7.39, 7.1, 7.7], [-7.38, 4.26, 8.7], [-7.39, 7.1, 10.69], [-7.38, 4.26, 11.69], [-4.92, 5.68, 12.7], [-7.38, 4.26, 14.71], [-4.92, 5.68, 15.71], [-7.38, 7.11, 16.72], [-4.92, 5.68, 18.73], [-7.38, 7.11, 19.73], [-7.48, 4.17, 20.77], [-7.06, 6.9, 22.91], [-6.96, 4.11, 23.59], [-5.0, 4.89, 25.45], [-19.69, -2.84, 6.59], [-0.0, 2.84, 7.7], [-22.15, -4.26, 8.7], [-0.0, 2.84, 10.69], [0.0, 0.0, 11.69], [-19.69, -2.84, 12.7], [0.0, 0.0, 14.71], [-19.69, -2.84, 15.71], [0.0, 2.84, 16.72], [-19.69, -2.84, 18.73], [-0.0, 2.84, 19.73], [-0.09, 0.1, 20.66], [-22.13, -1.03, 23.2], [-0.02, 0.37, 23.49], [-19.84, -3.4, 25.33], [-22.15, 1.42, 6.59], [-2.46, 7.1, 7.7], [-2.46, 4.26, 8.7], [-2.46, 7.1, 10.69], [-2.46, 4.26, 11.69], [-0.0, 5.68, 12.7], [-2.46, 4.26, 14.71], [0.0, 5.68, 15.71], [-2.46, 7.11, 16.72], [0.0, 5.68, 18.73], [-2.46, 7.11, 19.73], [-2.42, 4.28, 20.59], [-2.42, 7.03, 22.87], [-2.01, 4.63, 25.17], [-0.26, 6.96, 25.44], [-5.28, 7.4, 44.61], [-18.69, -1.03, 44.26], [-3.89, 0.96, 44.09], [-22.02, 3.94, 43.82], [-2.22, 7.26, 43.9], [-21.11, 1.48, 43.52], [-18.38, 1.42, 43.59], [-5.7, 7.2, 43.4], [-19.18, -1.46, 43.13], [-0.25, 3.67, 43.35], [-3.26, 5.13, 43.31], [-2.73, 6.39, 43.04], [-19.96, -2.62, 42.89], [-1.54, 1.65, 43.05], [-21.83, 0.58, 42.85], [-6.41, 6.08, 42.91], [-0.99, 2.78, 42.58], [-4.65, 3.25, 42.7], [-5.38, -0.35, 42.39], [-3.96, 4.35, 42.39], [-18.94, -0.65, 41.96], [-2.75, 6.77, 41.67], [-20.5, -2.95, 41.64], [-22.04, 0.8, 41.47], [-21.24, -4.04, 41.47], [-6.7, 5.87, 41.55], [-1.1, 3.04, 41.19], [-5.61, -0.49, 41.03], [-7.26, 4.73, 41.16], [-3.92, 4.8, 41.03], [-19.5, -0.87, 40.71], [-20.26, -2.06, 40.59], [-6.37, 6.9, 40.65], [-3.28, 5.99, 40.62], [-0.46, 4.13, 40.58], [-2.2, 0.54, 40.22], [-5.14, 0.34, 40.11], [-19.34, -0.07, 39.68], [-5.65, 2.92, 39.81], [-20.66, 2.43, 39.77], [-3.19, 6.43, 39.38], [-0.36, 4.31, 39.28], [-0.36, 0.05, 38.5], [-3.19, 2.16, 38.4], [-20.86, -1.79, 38.02], [-5.79, 7.16, 37.97], [-19.33, 3.92, 37.89], [-5.08, 4.58, 37.58], [-2.26, 4.76, 37.52], [-0.57, 8.38, 37.21], [-3.38, 1.73, 37.17], [-6.43, 2.69, 37.14], [-20.48, 2.01, 37.08], [-19.73, 3.19, 36.87], [-4.11, 0.57, 36.85], [-7.56, 0.61, 36.69], [-5.67, 3.79, 36.71], [-1.3, 7.3, 36.69], [-6.97, 1.72, 36.28], [-21.75, 0.14, 36.28], [-0.02, 0.75, 36.27], [-21.01, 1.21, 36.06], [-2.86, 2.44, 36.06], [-19.48, 3.51, 35.52], [-4.4, 0.14, 35.52], [-5.56, 3.95, 35.32], [-5.13, -0.93, 35.31], [-1.43, 7.04, 35.31], [-6.83, 1.97, 34.9], [-0.13, 0.59, 34.88], [-2.02, 5.94, 34.89], [-20.73, 1.63, 34.74], [-3.11, 2.13, 34.72], [-3.86, 0.94, 34.5], [-0.9, 8.01, 34.45], [-20.0, 2.79, 34.42], [-6.11, 3.05, 34.38], [-18.87, -2.7, 34.07], [-21.7, -2.88, 34.01], [-2.71, 2.86, 33.7], [-0.25, 3.96, 33.61], [-4.24, 5.67, 33.56], [-19.8, 3.23, 33.19], [-5.9, 3.25, 33.09], [-5.9, -1.02, 32.31], [-19.8, -1.04, 32.21], [-4.12, 1.32, 31.82], [-0.19, 8.17, 31.76], [-2.72, 7.14, 31.74], [-21.69, 1.37, 31.07], [-18.83, 1.55, 31.4], [-6.04, 7.29, 31.01], [-19.94, -1.49, 30.98], [-0.84, 3.66, 30.7], [-3.82, 5.17, 30.98], [-3.03, 6.32, 30.76], [-20.63, -2.68, 30.65], [-1.87, 1.53, 30.31], [-0.06, 4.75, 30.24], [-6.71, 6.19, 30.46], [-1.29, 2.63, 29.86], [-5.03, 3.25, 30.2], [-5.45, -0.34, 30.1], [-4.23, 4.27, 29.98], [-19.39, -0.77, 29.89], [-2.62, 6.51, 29.44], [-20.82, -3.12, 29.32], [-22.0, 0.53, 28.84], [-21.49, 4.28, 29.09], [-6.72, 5.93, 29.06], [-1.07, 2.79, 28.47], [-5.38, -0.56, 28.7], [-7.31, 4.81, 28.64], [-3.75, 4.53, 28.69], [-19.63, -1.12, 28.54], [-20.29, -2.32, 28.32], [-6.07, 6.84, 28.24], [-2.95, 5.63, 28.36], [-0.32, 3.84, 27.9], [-2.01, 0.11, 27.86], [-4.69, 0.29, 27.95], [-19.24, -0.32, 27.56], [-5.73, 2.73, 27.66], [-20.45, 2.38, 27.62], [-2.49, 5.91, 27.17], [-0.04, 3.95, 26.61], [-16.35, 5.27, 44.61], [-7.61, 1.1, 44.26], [-14.96, -1.18, 44.09], [-10.94, 6.07, 43.82], [-13.29, 5.12, 43.9], [-10.03, 3.61, 43.52], [-7.31, 3.55, 43.59], [-16.78, 5.07, 43.4], [-8.1, 0.67, 43.13], [-11.33, 1.54, 43.35], [-14.34, 3.0, 43.31], [-13.81, 4.26, 43.04], [-8.89, -0.48, 42.89], [-12.62, -0.48, 43.05], [-10.75, 2.71, 42.85], [-17.49, 3.95, 42.91], [-12.07, 0.64, 42.58], [-15.73, 1.12, 42.7], [-16.46, -2.48, 42.39], [-15.04, 2.22, 42.39], [-7.86, 1.48, 41.96], [-13.82, 4.64, 41.67], [-9.42, -0.82, 41.64], [-10.96, 2.93, 41.47], [-10.16, -1.91, 41.47], [-17.78, 3.74, 41.55], [-12.17, 0.9, 41.19], [-16.69, -2.63, 41.03], [-18.34, 2.6, 41.16], [-15.0, 2.67, 41.03], [-8.42, 1.26, 40.71], [-9.18, 0.07, 40.59], [-17.44, 4.76, 40.65], [-14.36, 3.86, 40.62], [-11.54, 2.0, 40.58], [-13.28, -1.6, 40.22], [-16.22, -1.8, 40.11], [-8.26, 2.07, 39.68], [-16.72, 0.79, 39.81], [-9.58, 4.56, 39.77], [-14.27, 4.29, 39.38], [-11.43, 2.18, 39.28], [-11.44, -2.09, 38.5], [-14.26, 0.03, 38.4], [-9.78, 0.34, 38.02], [-16.86, 5.02, 37.97], [-8.25, 6.06, 37.89], [-16.15, 2.45, 37.58], [-13.33, 2.62, 37.52], [-11.65, 6.25, 37.21], [-14.46, -0.41, 37.17], [-17.51, 0.55, 37.14], [-9.4, 4.14, 37.08], [-8.65, 5.32, 36.87], [-15.19, -1.56, 36.85], [-18.64, -1.52, 36.69], [-16.75, 1.66, 36.71], [-12.37, 5.17, 36.69], [-18.05, -0.41, 36.28], [-10.68, 2.27, 36.28], [-11.1, -1.38, 36.27], [-9.94, 3.34, 36.06], [-13.93, 0.31, 36.06], [-8.4, 5.64, 35.52], [-15.47, -1.99, 35.52], [-16.64, 1.82, 35.32], [-16.21, -3.06, 35.31], [-12.51, 4.91, 35.31], [-17.91, -0.16, 34.9], [-11.21, -1.54, 34.88], [-13.1, 3.8, 34.89], [-9.65, 3.76, 34.74], [-14.19, -0.0, 34.72], [-14.94, -1.19, 34.5], [-11.97, 5.88, 34.45], [-8.92, 4.92, 34.42], [-17.18, 0.92, 34.38], [-7.8, -0.57, 34.07], [-10.62, -0.75, 34.01], [-13.79, 0.73, 33.7], [-11.33, 1.83, 33.61], [-15.32, 3.54, 33.56], [-8.73, 5.36, 33.19], [-16.97, 1.12, 33.09], [-16.98, -3.15, 32.31], [-8.72, 1.1, 32.21], [-15.17, -0.81, 31.83], [-11.25, 6.09, 31.77], [-13.83, 5.22, 31.83], [-10.7, 3.5, 31.32], [-7.75, 3.71, 31.36], [-17.12, 5.17, 31.02], [-8.86, 0.66, 30.98], [-11.94, 1.52, 30.87], [-14.79, 3.22, 31.0], [-14.06, 4.41, 30.81], [-9.52, -0.53, 30.62], [-12.9, -0.63, 30.41], [-11.23, 2.66, 30.45], [-17.78, 4.06, 30.51], [-12.36, 0.5, 30.0], [-15.83, 1.22, 30.21], [-16.57, -2.46, 30.09], [-15.11, 2.3, 29.99], [-8.35, 1.41, 29.89], [-13.61, 4.64, 29.51], [-9.74, -0.98, 29.29], [-11.09, 2.8, 29.06], [-10.37, 6.41, 29.08], [-17.7, 3.73, 29.15], [-12.13, 0.72, 28.62], [-16.47, -2.73, 28.7], [-18.26, 2.57, 28.79], [-14.63, 2.62, 28.71], [-8.63, 1.11, 28.55], [-9.26, -0.12, 28.27], [-17.06, 4.6, 28.28], [-13.86, 3.76, 28.43], [-11.52, 1.86, 28.1], [-13.17, -1.78, 27.78], [-15.83, -1.88, 27.93], [-8.33, 1.94, 27.57], [-16.73, 0.59, 27.83], [-9.63, 4.43, 27.51], [-13.34, 4.07, 27.26], [-11.26, 2.06, 26.82]], "relaxed_positions_A": [[-17.23, 1.42, 6.59], [-19.69, 2.84, 7.7], [-19.69, 0.0, 8.7], [-19.69, 2.84, 10.69], [-19.69, 0.0, 11.69], [-17.23, 1.42, 12.7], [-19.69, 0.0, 14.71], [-17.23, 1.42, 15.71], [-19.69, 2.84, 16.72], [-17.23, 1.42, 18.73], [-19.69, 2.84, 19.73], [-19.66, -0.04, 20.68], [-19.84, 3.09, 22.61], [-20.03, -0.65, 25.26], [-18.2, 1.76, 25.33], [-12.31, 1.42, 6.59], [-14.77, 2.84, 7.7], [-14.77, 0.0, 8.7], [-14.77, 2.84, 10.69], [-14.77, 0.0, 11.69], [-12.31, 1.42, 12.7], [-14.77, 0.0, 14.71], [-12.31, 1.42, 15.71], [-14.77, 2.84, 16.72], [-12.31, 1.42, 18.73], [-14.77, 2.84, 19.73], [-14.74, -0.13, 20.75], [-15.14, 2.49, 23.02], [-14.74, -0.34, 23.6], [-14.25, 0.72, 26.13], [-14.77, -2.84, 6.59], [-17.23, -1.42, 7.7], [-17.23, 4.26, 8.7], [-17.23, -1.42, 10.69], [-17.23, 4.26, 11.69], [-14.77, 5.68, 12.7], [-17.23, 4.26, 14.71], [-14.77, 5.68, 15.71], [-17.23, -1.42, 16.72], [-14.77, 5.68, 18.73], [-17.23, -1.42, 19.73], [-17.13, 4.36, 20.83], [-17.53, -1.36, 23.37], [-17.4, 4.24, 23.8], [-14.6, 5.52, 24.63], [-7.38, 1.42, 6.59], [-9.85, 2.84, 7.7], [-9.85, 0.0, 8.7], [-9.85, 2.84, 10.69], [-9.85, 0.0, 11.69], [-7.38, 1.42, 12.7], [-9.85, 0.0, 14.71], [-7.38, 1.42, 15.71], [-9.85, 2.84, 16.72], [-7.38, 1.42, 18.73], [-9.85, 2.84, 19.73], [-9.83, 0.02, 20.74], [-9.67, 3.47, 24.4], [-9.65, 0.68, 25.63], [-6.85, 1.45, 24.91], [-9.84, 5.69, 6.59], [-12.31, -1.42, 7.7], [-12.31, 4.26, 8.7], [-12.31, -1.42, 10.69], [-12.31, 4.26, 11.69], [-9.85, 5.68, 12.7], [-12.31, 4.26, 14.71], [-9.85, 5.68, 15.71], [-12.31, -1.42, 16.72], [-9.85, 5.68, 18.73], [-12.31, -1.42, 19.73], [-12.3, 4.31, 20.9], [-11.97, 0.75, 23.54], [-12.81, 3.13, 25.09], [-10.87, -1.97, 25.66], [-2.46, 1.42, 6.59], [-4.93, 2.84, 7.7], [-4.92, 0.0, 8.7], [-4.92, 2.84, 10.69], [-4.92, 0.0, 11.69], [-2.46, 1.42, 12.7], [-4.92, 0.0, 14.71], [-2.46, 1.42, 15.71], [-4.92, 2.84, 16.72], [-2.46, 1.42, 18.73], [-4.92, 2.84, 19.73], [-4.92, -0.03, 20.67], [-4.65, 2.79, 22.61], [-4.75, 0.05, 23.57], [-2.61, 1.54, 25.19], [-4.92, 5.69, 6.59], [-7.39, 7.1, 7.7], [-7.38, 4.26, 8.7], [-7.39, 7.1, 10.69], [-7.38, 4.26, 11.69], [-4.92, 5.68, 12.7], [-7.38, 4.26, 14.71], [-4.92, 5.68, 15.71], [-7.38, 7.11, 16.72], [-4.92, 5.68, 18.73], [-7.38, 7.11, 19.73], [-7.48, 4.18, 20.77], [-7.09, 6.93, 22.93], [-6.96, 4.13, 23.58], [-5.02, 4.91, 25.47], [-19.69, -2.84, 6.59], [-0.0, 2.84, 7.7], [-22.15, -4.26, 8.7], [-0.0, 2.84, 10.69], [0.0, 0.0, 11.69], [-19.69, -2.84, 12.7], [0.0, 0.0, 14.71], [-19.69, -2.84, 15.71], [0.0, 2.84, 16.72], [-19.69, -2.84, 18.73], [0.0, 2.84, 19.73], [-0.1, 0.1, 20.66], [-22.13, -1.04, 23.23], [-0.03, 0.35, 23.48], [-19.85, -3.46, 25.37], [-22.15, 1.42, 6.59], [-2.46, 7.1, 7.7], [-2.46, 4.26, 8.7], [-2.46, 7.1, 10.69], [-2.46, 4.26, 11.69], [0.0, 5.68, 12.7], [-2.46, 4.26, 14.71], [0.0, 5.68, 15.71], [-2.46, 7.11, 16.72], [0.0, 5.68, 18.73], [-2.46, 7.11, 19.73], [-2.41, 4.28, 20.6], [-2.44, 7.04, 22.88], [-2.02, 4.61, 25.17], [-0.33, 7.0, 25.47], [-5.3, 7.39, 44.61], [-18.71, -1.03, 44.26], [-3.91, 0.95, 44.09], [-22.04, 3.93, 43.82], [-2.24, 7.25, 43.9], [-21.14, 1.47, 43.53], [-18.41, 1.42, 43.6], [-5.73, 7.2, 43.41], [-19.2, -1.46, 43.13], [-0.28, 3.67, 43.35], [-3.29, 5.12, 43.31], [-2.76, 6.39, 43.04], [-19.99, -2.62, 42.9], [-1.57, 1.65, 43.06], [-21.85, 0.58, 42.86], [-6.44, 6.08, 42.91], [-1.01, 2.77, 42.58], [-4.68, 3.25, 42.7], [-5.4, -0.35, 42.39], [-3.99, 4.35, 42.39], [-18.96, -0.65, 41.96], [-2.77, 6.77, 41.67], [-20.53, -2.95, 41.64], [-22.06, 0.8, 41.47], [-21.27, -4.04, 41.47], [-6.73, 5.87, 41.56], [-1.12, 3.03, 41.19], [-5.64, -0.5, 41.03], [-7.29, 4.73, 41.16], [-3.95, 4.8, 41.03], [-19.53, -0.88, 40.71], [-20.28, -2.06, 40.59], [-6.39, 6.89, 40.66], [-3.31, 5.99, 40.63], [-0.49, 4.13, 40.59], [-2.23, 0.53, 40.22], [-5.16, 0.33, 40.12], [-19.36, -0.07, 39.68], [-5.67, 2.92, 39.81], [-20.68, 2.42, 39.77], [-3.21, 6.42, 39.38], [-0.38, 4.31, 39.28], [-0.39, 0.04, 38.5], [-3.21, 2.16, 38.4], [-20.89, -1.79, 38.02], [-5.81, 7.15, 37.98], [-19.35, 3.92, 37.89], [-5.1, 4.58, 37.58], [-2.28, 4.75, 37.53], [-0.59, 8.38, 37.21], [-3.41, 1.72, 37.17], [-6.46, 2.68, 37.14], [-20.5, 2.0, 37.09], [-19.75, 3.19, 36.87], [-4.14, 0.57, 36.85], [-7.59, 0.61, 36.7], [-5.69, 3.79, 36.71], [-1.32, 7.3, 36.69], [-7.0, 1.71, 36.28], [-21.78, 0.13, 36.28], [-0.04, 0.75, 36.27], [-21.04, 1.2, 36.06], [-2.88, 2.44, 36.07], [-19.5, 3.51, 35.53], [-4.42, 0.14, 35.53], [-5.58, 3.95, 35.32], [-5.16, -0.93, 35.31], [-1.46, 7.04, 35.31], [-6.86, 1.97, 34.9], [-0.16, 0.59, 34.89], [-2.04, 5.93, 34.9], [-20.75, 1.63, 34.74], [-3.14, 2.12, 34.72], [-3.89, 0.94, 34.51], [-0.92, 8.01, 34.45], [-20.02, 2.79, 34.42], [-6.13, 3.05, 34.38], [-18.9, -2.71, 34.07], [-21.72, -2.88, 34.01], [-2.74, 2.86, 33.7], [-0.28, 3.96, 33.62], [-4.27, 5.67, 33.57], [-19.83, 3.22, 33.19], [-5.92, 3.24, 33.09], [-5.92, -1.02, 32.32], [-19.83, -1.04, 32.21], [-4.14, 1.32, 31.82], [-0.2, 8.17, 31.75], [-2.74, 7.15, 31.75], [-21.72, 1.37, 31.1], [-18.85, 1.55, 31.38], [-6.06, 7.29, 31.01], [-19.95, -1.5, 30.98], [-0.86, 3.67, 30.7], [-3.84, 5.17, 30.99], [-3.05, 6.32, 30.76], [-20.63, -2.68, 30.65], [-1.87, 1.52, 30.32], [-0.07, 4.75, 30.26], [-6.74, 6.2, 30.45], [-1.3, 2.63, 29.86], [-5.06, 3.25, 30.22], [-5.46, -0.35, 30.11], [-4.25, 4.26, 30.0], [-19.39, -0.78, 29.9], [-2.64, 6.5, 29.44], [-20.8, -3.13, 29.32], [-21.99, 0.53, 28.87], [-21.47, 4.26, 29.08], [-6.72, 5.93, 29.06], [-1.06, 2.79, 28.47], [-5.37, -0.56, 28.71], [-7.31, 4.81, 28.63], [-3.74, 4.5, 28.71], [-19.61, -1.13, 28.55], [-20.27, -2.33, 28.32], [-6.06, 6.84, 28.24], [-2.94, 5.6, 28.38], [-0.3, 3.84, 27.92], [-1.99, 0.09, 27.86], [-4.67, 0.29, 27.97], [-19.22, -0.32, 27.57], [-5.71, 2.73, 27.64], [-20.43, 2.35, 27.56], [-2.46, 5.86, 27.2], [-0.01, 3.97, 26.63], [-16.38, 5.26, 44.61], [-7.64, 1.1, 44.26], [-14.99, -1.18, 44.09], [-10.97, 6.07, 43.82], [-13.32, 5.12, 43.9], [-10.06, 3.6, 43.53], [-7.33, 3.55, 43.6], [-16.8, 5.07, 43.41], [-8.13, 0.67, 43.13], [-11.35, 1.54, 43.35], [-14.36, 2.99, 43.31], [-13.83, 4.26, 43.04], [-8.91, -0.49, 42.9], [-12.64, -0.48, 43.06], [-10.78, 2.71, 42.86], [-17.51, 3.95, 42.91], [-12.09, 0.64, 42.58], [-15.76, 1.12, 42.7], [-16.48, -2.49, 42.39], [-15.06, 2.22, 42.39], [-7.89, 1.48, 41.96], [-13.85, 4.64, 41.67], [-9.45, -0.82, 41.64], [-10.99, 2.93, 41.47], [-10.19, -1.91, 41.47], [-17.8, 3.74, 41.56], [-12.2, 0.9, 41.19], [-16.72, -2.63, 41.03], [-18.36, 2.6, 41.16], [-15.02, 2.66, 41.03], [-8.45, 1.25, 40.71], [-9.2, 0.07, 40.59], [-17.47, 4.76, 40.66], [-14.39, 3.86, 40.63], [-11.56, 2.0, 40.59], [-13.3, -1.6, 40.22], [-16.24, -1.8, 40.12], [-8.29, 2.06, 39.68], [-16.75, 0.79, 39.81], [-9.6, 4.56, 39.77], [-14.29, 4.29, 39.38], [-11.46, 2.18, 39.28], [-11.46, -2.09, 38.5], [-14.29, 0.03, 38.4], [-9.81, 0.34, 38.02], [-16.89, 5.02, 37.98], [-8.27, 6.05, 37.89], [-16.18, 2.44, 37.58], [-13.36, 2.62, 37.53], [-11.67, 6.24, 37.21], [-14.48, -0.41, 37.17], [-17.53, 0.55, 37.14], [-9.42, 4.13, 37.09], [-8.68, 5.32, 36.87], [-15.22, -1.57, 36.85], [-18.67, -1.53, 36.7], [-16.77, 1.65, 36.71], [-12.4, 5.17, 36.69], [-18.08, -0.42, 36.28], [-10.7, 2.26, 36.28], [-11.12, -1.38, 36.27], [-9.96, 3.34, 36.06], [-13.96, 0.31, 36.07], [-8.42, 5.64, 35.53], [-15.5, -1.99, 35.53], [-16.66, 1.82, 35.32], [-16.24, -3.07, 35.31], [-12.54, 4.91, 35.31], [-17.93, -0.16, 34.9], [-11.23, -1.54, 34.89], [-13.12, 3.8, 34.9], [-9.67, 3.76, 34.74], [-14.21, -0.01, 34.72], [-14.96, -1.19, 34.51], [-12.0, 5.88, 34.45], [-8.94, 4.92, 34.42], [-17.21, 0.92, 34.38], [-7.82, -0.58, 34.07], [-10.64, -0.75, 34.01], [-13.82, 0.73, 33.7], [-11.35, 1.83, 33.62], [-15.35, 3.53, 33.57], [-8.75, 5.36, 33.19], [-17.0, 1.11, 33.09], [-17.0, -3.16, 32.32], [-8.75, 1.09, 32.21], [-15.19, -0.81, 31.83], [-11.27, 6.09, 31.76], [-13.85, 5.23, 31.84], [-10.71, 3.5, 31.32], [-7.77, 3.71, 31.35], [-17.15, 5.18, 31.02], [-8.88, 0.65, 30.98], [-11.97, 1.53, 30.87], [-14.8, 3.23, 31.01], [-14.07, 4.42, 30.82], [-9.55, -0.53, 30.62], [-12.92, -0.62, 30.41], [-11.24, 2.66, 30.45], [-17.82, 4.08, 30.5], [-12.37, 0.5, 30.0], [-15.85, 1.23, 30.21], [-16.6, -2.45, 30.1], [-15.11, 2.31, 29.99], [-8.34, 1.39, 29.89], [-13.61, 4.64, 29.52], [-9.74, -0.99, 29.29], [-11.08, 2.79, 29.06], [-10.38, 6.4, 29.08], [-17.72, 3.75, 29.14], [-12.12, 0.7, 28.63], [-16.47, -2.72, 28.72], [-18.26, 2.58, 28.77], [-14.62, 2.62, 28.72], [-8.61, 1.08, 28.55], [-9.24, -0.15, 28.28], [-17.05, 4.61, 28.28], [-13.84, 3.75, 28.44], [-11.51, 1.84, 28.11], [-13.16, -1.78, 27.78], [-15.81, -1.86, 27.96], [-8.31, 1.92, 27.58], [-16.71, 0.61, 27.82], [-9.62, 4.41, 27.49], [-13.31, 4.06, 27.27], [-11.25, 2.04, 26.82]], "largest_force_eV_per_A": 0.051}, "notes_on_the_results": {"warnings": ["The joined cell has rearranged, moving an atom of Cl in SrCl₂ by 2.5 Å, and another search could end elsewhere.", "The crystals have begun to react or mix, and the values include that. These atoms have lost at least half of their shortest bonds to their own crystal, and are bonded to the other: 1 Cl of SrCl₂ (from Sr to Ba).", "Alone, the slab of BaB₂O₄ has rearranged, moving an atom of O by 1.5 Å, much as in the joined cell. Its bare levels are that slab's, and the work is measured against it."]}, "run_times": ["structure search with the learned potential PET-MAD and D3 (387 atoms): 2,040 s on 16 vCPUs (AMD EPYC).", "r²SCAN+rVV10 potentials and edges of a bulk crystal in our DFT code, 2 runs (3 to 42 atoms): 4 to 18 s each on 16 vCPUs (AMD EPYC).", "HSE06 band edges of a bulk crystal in our DFT code (3 atoms): 5 s on 16 vCPUs (AMD EPYC).", "HSE06 band edges of a bulk crystal in our DFT code (42 atoms): 25 s on 60 vCPUs (AMD EPYC).", "r²SCAN+rVV10 relaxation of a slab in our DFT code (387 atoms): 912 s on 60 vCPUs (AMD EPYC).", "r²SCAN+rVV10 single point of a slab in our DFT code (387 atoms): 619 s on 60 vCPUs (Intel Xeon).", "r²SCAN+rVV10 relaxation of a slab in our DFT code, 2 runs (135 to 252 atoms): 57 to 648 s each on 16 vCPUs (AMD EPYC).", "r²SCAN+rVV10 single point of a slab in our DFT code, 2 runs (135 to 252 atoms): 77 to 309 s each on 16 vCPUs (AMD EPYC)."]}